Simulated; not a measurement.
{"formula": "LaPd7O12", "space_group": "Im-3", "property": "plasma frequency and Fermi velocity", "method": {"name": "r²SCAN", "program": "The DFT code and BoltzTraP2 26.3.1", "known_error": "In our tests on 28 metals, its plasma frequencies missed the measured ones by 13% in the median and were mostly too high, most of all in the magnets Fe and FeSn, at 1.7 and 2.6 times the measured."}, "notes": ["BoltzTraP2 interpolated the bands from 148 irreducible k-points. The sums over the Fermi surface are at 300 K, without spin–orbit coupling. The plasma frequency is Drude's, unscreened. All electrons are taken to have one mean free path λ, which isn't calculated. Correlations that make electrons heavier are left out.", "These are the figures of the magnetic order that is given, and can change much with that order.", "The remaining notes are on the crystal's structure and ground state.", "Without a U, r²SCAN can turn an insulating oxide or halide with moments into a metal.", "r²SCAN can give a metal moments that are too large, or that the real one lacks, and can choose the wrong order."], "caution": "The crystal's structure or ground state is in some doubt; see the notes after the results.", "values": {"plasma_frequency_eV": 1.62, "rms_fermi_velocity_1e5_m_per_s": 1.72, "resistivity_times_mean_free_path_1e-16_ohm_m2": 37.3, "spin_polarisation_of_current_percent": 93}, "structure": {"cell": {"a": 7.651}, "sites": [["La", "2a", 0, 0, 0], ["Pd", "6b", 0, 0.5, 0.5], ["Pd", "8c", 0.25, 0.25, 0.25], ["O", "24g", 0, 0.1675, 0.2996]], "relaxed_in": "r²SCAN", "starting_structure": "a guess, made by putting other elements into another crystal's structure, and relaxing or resizing it with learned potentials"}, "ground_state": {"method": "r²SCAN", "program": "dft", "energy_above_hull_meV_per_atom": 6, "magnetic_order": "ferromagnetic", "kind_of_order_is_decided_in_this_method": false}, "notes_on_the_results": {"notes": ["The mean plasma frequency is 1.59 eV for the majority spin and 0.31 eV for the minority spin, which add in squares. In these sums the two spins have 0.31 and 0.07 states per eV and atom, with root-mean-square velocities of 1.87 and 0.76 × 10⁵ m/s. With one relaxation time, the current's spin polarisation is 93%, in favour of the majority spin.", "The remaining notes are on the crystal's structure and ground state.", "The magnetic order is undecided, since the lowest states are too close to rank with confidence.", "The Pd ions lie on a symmetry axis and, by a rough count from the net moment, may have their d level partly filled. Uniform strains that split it led to no clearly lower state, but no run started from a Jahn–Teller distortion that alternates from ion to ion. So r²SCAN could have missed a gap that needs such a distortion, or an order of the orbitals or charges."]}, "run_times": {"this_property": ["r²SCAN single point with band energies, 5 runs (20 atoms, 8×8×8 k-mesh, spin-polarised): from 14 s (bands at 24 k-points) to 61 s (bands at 320 k-points) on 16 vCPUs, summing to 3.0 min.", "BoltzTraP2, band interpolation and Boltzmann transport, 3 runs (20 atoms): from 4 s (14 bands, 24 irreducible k-points) to 7 s (16 bands, 57 irreducible k-points) on 4 vCPUs (AMD EPYC), summing to 17 s.", "Together these used 48 vCPU-minutes."]}}